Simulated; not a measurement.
{"formula": "FrNa2TaSe4", "space_group": "I-42m", "property": "band gap", "method": {"name": "HSE06, without phonons or spin–orbit coupling, but for the values that name the coupling", "program": "dft", "known_error": "In our tests on 150 semiconductors to which it gave 1 to 4 eV, HSE06 missed the measured gap by 0.3 eV on average, and was up to about 1 eV too narrow in ionic ones."}, "notes": ["The change that spin–orbit coupling makes to the gap is from HSE06 made self-consistent with it.", "In our tests on 16 gaps under 4 eV, HSE06 with the coupling was 0.2 eV narrower than measured on average, and it can be 1 eV narrower in an ionic crystal.", "Coordinates of k are in the reciprocal axes of the conventional cell.", "The remaining notes are on the crystal's structure and ground state.", "Nearly all the compounds of Fr from which the hull is built are copies of like elements' compounds, so a missing competing phase is likelier than usual."], "structure": {"cell": {"a": 7.566, "c": 9.255}, "sites": [["Fr", "2a", 0, 0, 0], ["Na", "4d", 0, 0.5, 0.25], ["Ta", "2b", 0, 0, 0.5], ["Se", "8i", 0.1834, 0.1834, 0.3506]], "relaxed_in": "r²SCAN+rVV10", "starting_structure": "a guess, made by putting other elements into another crystal's structure, with its cell estimated from like compounds, by learned potentials and a fit to DFT's volumes"}, "values": {"band_gap_eV": 2.92, "gap_type": "direct", "valence_top_at": "zone-boundary point k = (0, 0, 1)", "conduction_bottom_at": "zone-boundary point k = (0, 0, 1)", "least_direct_gap_eV": 2.92, "band_gap_with_spin_orbit_eV": 2.85, "least_direct_gap_with_spin_orbit_eV": 2.85}, "ground_state": {"method": "r²SCAN+rVV10", "program": "dft", "energy_above_hull_meV_per_atom": 30, "band_gap_eV": 2.39, "band_gap_with_spin_orbit_eV": 2.32, "magnetic_order": "none"}, "run_times": {"this_property": ["HSE06 single point with band energies, 2 runs (8 atoms): 11 s (16 k-points, bands at 1 k-point) and 22 s (45 k-points, bands at 5 k-points) on 16 vCPUs (AMD EPYC).", "HSE06+SOC single point with band energies (8 atoms, 16 k-points, bands at 1 k-point): 2.1 min on 32 vCPUs (AMD EPYC).", "Together these used 75 vCPU-minutes."]}}